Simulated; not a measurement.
{"series": "The (110) films of TaN (rock salt)", "what_changes": "the thickness", "about": "These values are gathered from the members' own records, and the series may have further members that aren't given here. A pair of members is compared in the methods that have both. The methods disagree on it if two put it in opposite orders, each by more than any stated margin, and it's otherwise too close to tell if one is within that margin. Signs are counted likewise. A percentage is null where the mean size is within the margin. Agreement between methods doesn't show that they're right.", "quantities": [{"quantity": "the ballistic conductance per area along [1-10], in 1/(fΩ m²)", "methods_and_checks": [{"for": ["0.47 nm, of Ta3N3"], "about": "Plane-wave DFT in VASP, for perfect, free-standing cuts through the crystal, relaxed in r²SCAN in their shortest repeat, and scaled to each other method's lattice. PBEsol+SOC has spin–orbit coupling. Sizes are nominal. The ballistic conductance counts the open channels at 300 K, and isn't a resistivity. It hasn't been checked against measurements."}, {"for": ["0.78 nm, of Ta5N5", "1.09 nm, of Ta7N7", "1.87 nm, of Ta12N12"], "about": "Plane-wave DFT in VASP, for perfect, free-standing cuts through the crystal, relaxed in r²SCAN in their shortest repeat, and scaled to each other method's lattice. Sizes are nominal. The ballistic conductance counts the open channels at 300 K, and isn't a resistivity. It hasn't been checked against measurements."}], "members": [{"member": "0.47 nm, of Ta3N3", "note": "In this crystal's thicker (110) films even the interior relaxes away from rock salt, by about 0.2 Å, to below the ideal crystal that is our reference. So the excess energy for each area keeps falling with thickness (in r²SCAN from 2.11 J/m² at 0.47 nm to 1.21 at 1.87 nm), and isn't a surface energy. Nor is the conductance over the bulk's only an effect of size. It has moments in r²SCAN, unlike the bulk in these runs. r²SCAN tends to overestimate a metal's moments, so they may be too large or spurious. The methods differ by over half on the largest moment, which is part of their spread. In r²SCAN two starts ended in different states of the spins, and this is the lowest that we found.", "r²SCAN": 1.17, "PBEsol": 1.28, "RPBE": 1.24, "PBEsol+SOC": 1.06}, {"member": "0.78 nm, of Ta5N5", "note": "In this crystal's thicker (110) films even the interior relaxes away from rock salt, by about 0.2 Å, to below the ideal crystal that is our reference. So the excess energy for each area keeps falling with thickness (in r²SCAN from 2.11 J/m² at 0.47 nm to 1.21 at 1.87 nm), and isn't a surface energy. Nor is the conductance over the bulk's only an effect of size. It has moments in r²SCAN, unlike the bulk in these runs. r²SCAN tends to overestimate a metal's moments, so they may be too large or spurious.", "r²SCAN": 0.618, "PBEsol": 0.775, "RPBE": 0.698}, {"member": "1.09 nm, of Ta7N7", "note": "In this crystal's thicker (110) films even the interior relaxes away from rock salt, by about 0.2 Å, to below the ideal crystal that is our reference. So the excess energy for each area keeps falling with thickness (in r²SCAN from 2.11 J/m² at 0.47 nm to 1.21 at 1.87 nm), and isn't a surface energy. Nor is the conductance over the bulk's only an effect of size. It has moments in r²SCAN, unlike the bulk in these runs. r²SCAN tends to overestimate a metal's moments, so they may be too large or spurious.", "r²SCAN": 0.613, "PBEsol": 0.727, "RPBE": 0.66}, {"member": "1.87 nm, of Ta12N12", "note": "In this crystal's thicker (110) films even the interior relaxes away from rock salt, by about 0.2 Å, to below the ideal crystal that is our reference. So the excess energy for each area keeps falling with thickness (in r²SCAN from 2.11 J/m² at 0.47 nm to 1.21 at 1.87 nm), and isn't a surface energy. Nor is the conductance over the bulk's only an effect of size. It has moments in r²SCAN, unlike the bulk in these runs. r²SCAN tends to overestimate a metal's moments, so they may be too large or spurious.", "r²SCAN": 0.501, "PBEsol": 0.577, "RPBE": 0.513}], "agreement": {"margin": 0.05, "all methods": {"on_each_member's_sign": {"agree": 4, "disagree": 0}, "on_each_pair's_order": {"agree": 5, "disagree": 0, "too_close_to_tell": 1}}, "PBEsol against r²SCAN": {"on_each_member's_sign": {"agree": 4, "disagree": 0}, "on_each_pair's_order": {"agree": 5, "disagree": 0, "too_close_to_tell": 1}, "mean_difference": 0.114, "mean_absolute_difference_as_percent_of_the_mean_size": 15.7, "mean_absolute_difference_in_changes_between_members_as_percent_of_their_mean_size": 12.3}, "RPBE against r²SCAN": {"on_each_member's_sign": {"agree": 4, "disagree": 0}, "on_each_pair's_order": {"agree": 5, "disagree": 0, "too_close_to_tell": 1}, "mean_difference": 0.0523, "mean_absolute_difference_as_percent_of_the_mean_size": 7.2, "mean_absolute_difference_in_changes_between_members_as_percent_of_their_mean_size": 11.3}}}, {"quantity": "the ballistic conductance per area along [001], in 1/(fΩ m²)", "methods_and_checks": [{"for": ["0.47 nm, of Ta3N3"], "about": "Plane-wave DFT in VASP, for perfect, free-standing cuts through the crystal, relaxed in r²SCAN in their shortest repeat, and scaled to each other method's lattice. PBEsol+SOC has spin–orbit coupling. Sizes are nominal. The ballistic conductance counts the open channels at 300 K, and isn't a resistivity. It hasn't been checked against measurements."}, {"for": ["0.78 nm, of Ta5N5", "1.09 nm, of Ta7N7", "1.87 nm, of Ta12N12"], "about": "Plane-wave DFT in VASP, for perfect, free-standing cuts through the crystal, relaxed in r²SCAN in their shortest repeat, and scaled to each other method's lattice. Sizes are nominal. The ballistic conductance counts the open channels at 300 K, and isn't a resistivity. It hasn't been checked against measurements."}], "members": [{"member": "0.47 nm, of Ta3N3", "note": "In this crystal's thicker (110) films even the interior relaxes away from rock salt, by about 0.2 Å, to below the ideal crystal that is our reference. So the excess energy for each area keeps falling with thickness (in r²SCAN from 2.11 J/m² at 0.47 nm to 1.21 at 1.87 nm), and isn't a surface energy. Nor is the conductance over the bulk's only an effect of size. It has moments in r²SCAN, unlike the bulk in these runs. r²SCAN tends to overestimate a metal's moments, so they may be too large or spurious. The methods differ by over half on the largest moment, which is part of their spread. In r²SCAN two starts ended in different states of the spins, and this is the lowest that we found.", "r²SCAN": 0.935, "PBEsol": 1.05, "RPBE": 0.987, "PBEsol+SOC": 1.05}, {"member": "0.78 nm, of Ta5N5", "note": "In this crystal's thicker (110) films even the interior relaxes away from rock salt, by about 0.2 Å, to below the ideal crystal that is our reference. So the excess energy for each area keeps falling with thickness (in r²SCAN from 2.11 J/m² at 0.47 nm to 1.21 at 1.87 nm), and isn't a surface energy. Nor is the conductance over the bulk's only an effect of size. It has moments in r²SCAN, unlike the bulk in these runs. r²SCAN tends to overestimate a metal's moments, so they may be too large or spurious.", "r²SCAN": 0.881, "PBEsol": 0.766, "RPBE": 0.783}, {"member": "1.09 nm, of Ta7N7", "note": "In this crystal's thicker (110) films even the interior relaxes away from rock salt, by about 0.2 Å, to below the ideal crystal that is our reference. So the excess energy for each area keeps falling with thickness (in r²SCAN from 2.11 J/m² at 0.47 nm to 1.21 at 1.87 nm), and isn't a surface energy. Nor is the conductance over the bulk's only an effect of size. It has moments in r²SCAN, unlike the bulk in these runs. r²SCAN tends to overestimate a metal's moments, so they may be too large or spurious.", "r²SCAN": 0.768, "PBEsol": 0.797, "RPBE": 0.775}, {"member": "1.87 nm, of Ta12N12", "note": "In this crystal's thicker (110) films even the interior relaxes away from rock salt, by about 0.2 Å, to below the ideal crystal that is our reference. So the excess energy for each area keeps falling with thickness (in r²SCAN from 2.11 J/m² at 0.47 nm to 1.21 at 1.87 nm), and isn't a surface energy. Nor is the conductance over the bulk's only an effect of size. It has moments in r²SCAN, unlike the bulk in these runs. r²SCAN tends to overestimate a metal's moments, so they may be too large or spurious.", "r²SCAN": 0.606, "PBEsol": 0.639, "RPBE": 0.619}], "agreement": {"margin": 0.04, "all methods": {"on_each_member's_sign": {"agree": 4, "disagree": 0}, "on_each_pair's_order": {"agree": 5, "disagree": 0, "too_close_to_tell": 1}}, "PBEsol against r²SCAN": {"on_each_member's_sign": {"agree": 4, "disagree": 0}, "on_each_pair's_order": {"agree": 5, "disagree": 0, "too_close_to_tell": 1}, "mean_difference": 0.0155, "mean_absolute_difference_as_percent_of_the_mean_size": 9.2, "mean_absolute_difference_in_changes_between_members_as_percent_of_their_mean_size": 63.1}, "RPBE against r²SCAN": {"on_each_member's_sign": {"agree": 4, "disagree": 0}, "on_each_pair's_order": {"agree": 5, "disagree": 0, "too_close_to_tell": 1}, "mean_difference": -0.0065, "mean_absolute_difference_as_percent_of_the_mean_size": 5.3, "mean_absolute_difference_in_changes_between_members_as_percent_of_their_mean_size": 41.5}}}, {"quantity": "the excess energy over the bulk and any surplus element, for the nominal surface, as a mean of both faces, in J/m²", "methods_and_checks": [{"for": ["0.47 nm, of Ta3N3"], "about": "Plane-wave DFT in VASP, for perfect, free-standing cuts through the crystal, relaxed in r²SCAN in their shortest repeat, and scaled to each other method's lattice. PBEsol+SOC has spin–orbit coupling. Sizes are nominal. The ballistic conductance counts the open channels at 300 K, and isn't a resistivity. It hasn't been checked against measurements."}, {"for": ["0.78 nm, of Ta5N5", "1.09 nm, of Ta7N7", "1.87 nm, of Ta12N12"], "about": "Plane-wave DFT in VASP, for perfect, free-standing cuts through the crystal, relaxed in r²SCAN in their shortest repeat, and scaled to each other method's lattice. Sizes are nominal. The ballistic conductance counts the open channels at 300 K, and isn't a resistivity. It hasn't been checked against measurements."}], "members": [{"member": "0.47 nm, of Ta3N3", "note": "In this crystal's thicker (110) films even the interior relaxes away from rock salt, by about 0.2 Å, to below the ideal crystal that is our reference. So the excess energy for each area keeps falling with thickness (in r²SCAN from 2.11 J/m² at 0.47 nm to 1.21 at 1.87 nm), and isn't a surface energy. Nor is the conductance over the bulk's only an effect of size. It has moments in r²SCAN, unlike the bulk in these runs. r²SCAN tends to overestimate a metal's moments, so they may be too large or spurious. The methods differ by over half on the largest moment, which is part of their spread. In r²SCAN two starts ended in different states of the spins, and this is the lowest that we found.", "r²SCAN": 2.11, "PBEsol": 2.35, "RPBE": 1.72}, {"member": "0.78 nm, of Ta5N5", "note": "In this crystal's thicker (110) films even the interior relaxes away from rock salt, by about 0.2 Å, to below the ideal crystal that is our reference. So the excess energy for each area keeps falling with thickness (in r²SCAN from 2.11 J/m² at 0.47 nm to 1.21 at 1.87 nm), and isn't a surface energy. Nor is the conductance over the bulk's only an effect of size. It has moments in r²SCAN, unlike the bulk in these runs. r²SCAN tends to overestimate a metal's moments, so they may be too large or spurious.", "r²SCAN": 1.91, "PBEsol": 2.34, "RPBE": 1.64}, {"member": "1.09 nm, of Ta7N7", "note": "In this crystal's thicker (110) films even the interior relaxes away from rock salt, by about 0.2 Å, to below the ideal crystal that is our reference. So the excess energy for each area keeps falling with thickness (in r²SCAN from 2.11 J/m² at 0.47 nm to 1.21 at 1.87 nm), and isn't a surface energy. Nor is the conductance over the bulk's only an effect of size. It has moments in r²SCAN, unlike the bulk in these runs. r²SCAN tends to overestimate a metal's moments, so they may be too large or spurious.", "r²SCAN": 1.71, "PBEsol": 2.26, "RPBE": 1.53}, {"member": "1.87 nm, of Ta12N12", "note": "In this crystal's thicker (110) films even the interior relaxes away from rock salt, by about 0.2 Å, to below the ideal crystal that is our reference. So the excess energy for each area keeps falling with thickness (in r²SCAN from 2.11 J/m² at 0.47 nm to 1.21 at 1.87 nm), and isn't a surface energy. Nor is the conductance over the bulk's only an effect of size. It has moments in r²SCAN, unlike the bulk in these runs. r²SCAN tends to overestimate a metal's moments, so they may be too large or spurious.", "r²SCAN": 1.21, "PBEsol": 2.04, "RPBE": 1.23}], "agreement": {"margin": 0.03, "all methods": {"on_each_member's_sign": {"agree": 4, "disagree": 0}, "on_each_pair's_order": {"agree": 5, "disagree": 0, "too_close_to_tell": 1}}, "PBEsol against r²SCAN": {"on_each_member's_sign": {"agree": 4, "disagree": 0}, "on_each_pair's_order": {"agree": 5, "disagree": 0, "too_close_to_tell": 1}, "mean_difference": 0.512, "mean_absolute_difference_as_percent_of_the_mean_size": 29.5, "mean_absolute_difference_in_changes_between_members_as_percent_of_their_mean_size": 65.2}, "RPBE against r²SCAN": {"on_each_member's_sign": {"agree": 4, "disagree": 0}, "on_each_pair's_order": {"agree": 6, "disagree": 0}, "mean_difference": -0.205, "mean_absolute_difference_as_percent_of_the_mean_size": 12.4, "mean_absolute_difference_in_changes_between_members_as_percent_of_their_mean_size": 45.5}}}]}